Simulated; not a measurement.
{"material": "Im-3m K(110) on P6₃mc CuI(11-20)", "family": "metals on semiconductors and insulators", "design": {"substrate": "CuI P6_3mc", "film": "K", "fit": 1}, "method": "Our DFT code. r²SCAN+rVV10 with PAW at 480 eV and a dipole correction, on two stoichiometric slabs that meet at one interface, in vacuum. A metal's slab is about 12 Å thick, and another's about 18 to 22 Å, or less in the densest crystals. The learned potential PET-MAD, with D3, thins the strained film, relaxes each slab's far face, and searches the placings of a few stored endings. It moves a magnetic metal, and some other magnets, only as a whole, and those thin as a usual metal does. For up to three pairs of endings, DFT then relaxes up to 6 Å on each side of the interface, with the rest of the film rigid, and the same atoms of each slab alone. The values are those of the pair with the highest work of separation less the cost of its two cuts, which is the potential's less what the bare slabs gain in DFT. Band edges are the unstrained bulk crystals' in HSE06, plus spin–orbit shifts from r²SCAN in VASP where an element is as heavy as Cu (in a magnet, only with Se, Br, Te or I). They are lined up by the atoms' potentials in each slab's middle, and followed to the interface along any field there. Where a metal's carriers enter r²SCAN's own bands, they are read just behind the relaxed atoms. The crystals were relaxed once beforehand in VASP's r²SCAN+rVV10, and PET-MAD ranked their faces.", "check_against_measurements": {"summary": "The barriers were compared with published measurements on 249 pairs, whatever face was measured and with a pair's two barriers related by its measured gap, and were 0.45 eV off for electrons and 0.53 for holes (root mean square), with the largest misses on wide gaps. Their differences between two substrates under one metal beat predicting none, though for electrons only narrowly without the gaps of over 5 eV, but those between two metals on one substrate didn't: they were 0.44 eV off against 0.38, though 70% of those measured at 0.2 eV or more had the right sign. The works were compared with those of 62 pairs, mostly from liquid drops on ceramics or glass and then raised by 28% (the median by which the solid metals' calculated surface energies exceed their liquids' measured surface tensions), and were 0.76 J/m² too high on average, most of all on nitrides, SiC and diamond, and their differences were worse than predicting none (1.04 against 0.54 J/m²). The dipole is unchecked. Where two metals' barriers were calculated to differ by 0.65 eV or more, the measured difference was typically a third of that, so a ranking of metals is the calculation's, and may not hold in real contacts. The 25 electron barriers that were calculated at 0.6 eV or less, with 1.5 eV or more for holes, were 0.5 eV too low on average. About a fifth of the library was added after this comparison: most of its magnets, ordered alloys and semimetals, every crystal of over 24 atoms, and those with Pr, Nd or a noble gas. Eleven electron barriers with those metals, seven of them Cr's, were then 0.77 eV off, or 0.43 without Cr on BN, which was 2.2 eV too low. Three more were stopped unfinished.", "properties": {"electron barrier": {"bar": "missed, with an error in a change of substrate of 0.63 eV, against a bar of 0.40 and 1.31 for predicting no change", "least_change_taken_as_resolved": "0.65 eV"}, "hole barrier": {"bar": "missed, with an error in a change of substrate of 0.80 eV, against a bar of 0.40 and 1.71 for predicting no change", "least_change_taken_as_resolved": "0.8 eV"}}, "failed": {"a barrier's change between two metals on one substrate": "an error of 0.44 eV, against a bar of 0.40 and 0.38 for predicting no change", "work of separation": "an error in a change of 1.04 J/m², against a bar of 0.45 and 0.54 for predicting no change"}}, "known_limit": "Against measurements of liquid metals on crystals with a gap, this method's works of separation did worse than predicting no change. They are those of ideal, clean faces, and can be many times the measured ones, above all on diamond, SiC and nitrides.", "no_result": "In the learned potential PET-MAD the two crystals' atoms mix at once, so the search found no abrupt interface.", "run_times": ["HSE06 band edges of a bulk crystal in our DFT code (4 atoms): 8 s on 16 vCPUs (AMD EPYC).", "r²SCAN+rVV10 potentials and edges of a bulk crystal in our DFT code (4 atoms): 6 s on 16 vCPUs (AMD EPYC)."]}